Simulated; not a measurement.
{"title": "Ordered monolayers of R–SH (R = undecyl) on bare RuAl(110)", "method": "Plane-wave PAW DFT in VASP 6.6.1, at 0 K with no vibrations. rev-vdW-DF2 relaxed the structures, and r²SCAN+rVV10, optB88-vdW and BEEF-vdW are single points on those. The three vdW-DFs use VASP's recommended PAW datasets at 500 eV, and r²SCAN+rVV10 harder ones at 600 eV. The single points have real-space projectors, a dipole correction and on a metal a finer mesh of k-points than the relaxations. Smearing is Gaussian, of 0.15 eV on a metal and otherwise 0.03, and energies are extrapolated to none. At each density, rigid molecules with extended chains were packed from random starts, the learned potential PET-MAD-S with D3 relaxed and varied the best of those, and DFT relaxed the lowest few. The free molecule is the lowest of up to four conformers, with its chain extended. Where a layer seemed to lie too high it had a further start, which was built from a like layer with another tail or on a like face, or came from a longer search on the potential.", "known_errors": "This kind of calculation missed our marks against measured monolayers, each of which was compared at its measured density, or else at the one with the lowest energy per molecule. For 33 layers the change of work function was off by 0.5 to 0.6 eV (69 to 87%, by the functional), mostly too negative, which is about as poor as guessing one value. Only 8 of those were measured from a clean face, and there rev-vdW-DF2 was off by 0.4 eV (56%). The tilts of 22 were off by 23° (109%), mostly too large. The thicknesses of 13 were off by 18%, and the densities of 18 by 19%, both mostly too small. The energies are unchecked. A second, harder search of 55 random layers found a packing over 0.1 eV lower for 3 of them, by up to 0.3 eV (16%). It moved their changes of work function, which depend strongly on the packing, by about 0.14 eV (12%) on average, and by up to 1.6 eV. Finer k-points moved 16 layers' energies by at most 0.02 eV (0.3% on average). The layer is a perfect crystal with at most three molecules in its cell, on a flat face. So small a cell can space the heads unevenly, which overstates a layer's crowding. A real layer has disordered chains, domains and pinholes, and may rebuild the face, as thiolates do on Cu, Ag and Au by binding adatoms. The search started from the stated form of the head, with acidic protons free to move, so another form may be lower. No barrier to forming the layer, or to its falling apart, was calculated. The energies leave out the entropy that a gas loses on binding, and any solvent, so they don't by themselves say which density forms. ", "face": {"name": "bare RuAl(110)", "made": "The slab was cut from the bulk crystal, with 4 atomic layers. The lowest 2 are held at the bulk's places. It keeps the lattice constants of r²SCAN+rVV10, and was relaxed again in each layer's own cell.", "caveat": "In r²SCAN+rVV10 this slab is slightly lower with weak magnetic moments, which may be an artefact of the functional."}, "molecule": {"formula": "C₁₁H₂₄S", "smiles": "SCCCCCCCCCCC", "R": "undecyl"}, "equation": "R–SH → RS* + ½ H₂", "notation": "* marks what is on the face, and a negative energy is downhill from the clean face and the gas. A tilt is from the face's normal, and the thickness runs from the clean face's highest atom to each molecule's highest, both other than H, and is averaged over the cell's molecules. The change of work function is that of the vacuum level over the face, against that under the slab.", "layers": [{"molecules_per_nm²": 5.32, "area_per_molecule_Å²": 18.8, "molecules_in_the_cell": 2, "k_points": "6×8", "energy_of_the_equation_per_molecule_eV": {"rev-vdW-DF2": -2.84, "r²SCAN+rVV10": -2.95, "optB88-vdW": -3.16, "BEEF-vdW": -2.2}, "energy_per_area_in_rev-vdW-DF2_eV_per_nm²": -15.1, "change_of_work_function_eV": {"rev-vdW-DF2": -1.46, "r²SCAN+rVV10": -1.46, "optB88-vdW": -1.41, "BEEF-vdW": -1.32}, "work_function_of_the_clean_slab_eV": {"rev-vdW-DF2": 4.94, "r²SCAN+rVV10": 4.81, "optB88-vdW": 4.91, "BEEF-vdW": 4.91}, "tilt_of_each_tail_degrees": [26, 27], "thickness_Å": 14.7, "gauche_bonds_within_the_cell's_tails": 0, "each_molecule's_bonds_to_the_face_Å": ["S–Ru 2.28, S–Ru 2.38", "S–Ru 2.32, S–Ru 2.41"], "packings_relaxed_with_the_potential": 80, "DFT's_other_packings_above_it_eV_per_molecule": [0.12, 0.14]}, {"molecules_per_nm²": 3.99, "area_per_molecule_Å²": 25.1, "molecules_in_the_cell": 1, "k_points": "9×9", "energy_of_the_equation_per_molecule_eV": {"rev-vdW-DF2": -3.03, "r²SCAN+rVV10": -3.14, "optB88-vdW": -3.3, "BEEF-vdW": -2.47}, "energy_per_area_in_rev-vdW-DF2_eV_per_nm²": -12.1, "change_of_work_function_eV": {"rev-vdW-DF2": -1.19, "r²SCAN+rVV10": -1.21, "optB88-vdW": -1.15, "BEEF-vdW": -1.07}, "work_function_of_the_clean_slab_eV": {"rev-vdW-DF2": 4.97, "r²SCAN+rVV10": 4.81, "optB88-vdW": 4.92, "BEEF-vdW": 4.91}, "tilt_of_each_tail_degrees": [45], "thickness_Å": 12.1, "gauche_bonds_within_the_cell's_tails": 0, "each_molecule's_bonds_to_the_face_Å": ["S–Ru 2.33, S–Ru 2.34"], "packings_relaxed_with_the_potential": 64, "DFT's_other_packings_above_it_eV_per_molecule": [0.16]}, {"molecules_per_nm²": 3.19, "area_per_molecule_Å²": 31.3, "molecules_in_the_cell": 2, "k_points": "4×8", "energy_of_the_equation_per_molecule_eV": {"rev-vdW-DF2": -2.99, "r²SCAN+rVV10": -3.08, "optB88-vdW": -3.23, "BEEF-vdW": -2.49}, "energy_per_area_in_rev-vdW-DF2_eV_per_nm²": -9.5, "change_of_work_function_eV": {"rev-vdW-DF2": -1.04, "r²SCAN+rVV10": -1.06, "optB88-vdW": -1.01, "BEEF-vdW": -0.94}, "work_function_of_the_clean_slab_eV": {"rev-vdW-DF2": 4.97, "r²SCAN+rVV10": 4.82, "optB88-vdW": 4.92, "BEEF-vdW": 4.91}, "tilt_of_each_tail_degrees": [52, 56], "thickness_Å": 10.6, "gauche_bonds_within_the_cell's_tails": 0, "each_molecule's_bonds_to_the_face_Å": ["S–Ru 2.33, S–Ru 2.34", "S–Ru 2.33, S–Ru 2.34"], "packings_relaxed_with_the_potential": 80, "DFT's_other_packings_above_it_eV_per_molecule": [0.03, 0.16]}], "between_the_densities": {"molecules_per_nm²_with_the_lowest_energy_per_molecule": {"rev-vdW-DF2": 3.99, "r²SCAN+rVV10": 3.99, "optB88-vdW": 3.99, "BEEF-vdW": 3.19}, "one_density_is_within_0.05_eV_of_the_lowest_in_every_method": true, "energy_of_each_added_molecule_eV": {"from 3.19 to 3.99 per nm²": {"rev-vdW-DF2": -3.2, "r²SCAN+rVV10": -3.4, "optB88-vdW": -3.6, "BEEF-vdW": -2.4}, "from 3.99 to 5.32 per nm²": {"rev-vdW-DF2": -2.3, "r²SCAN+rVV10": -2.4, "optB88-vdW": -2.7, "BEEF-vdW": -1.4}}, "note": "An added molecule's energy is a small difference between two layers, which magnifies their errors several times."}, "structure_of_one_layer": {"molecules_per_nm²": 5.32, "cell_Å": [[-5.954, 4.21, 0.0], [-2.977, -4.21, 0.0], [0.0, 0.0, 42.0]], "atoms_Å": ["Ru -2.98 2.10 1.00 held", "Al -1.49 0.00 1.00 held", "Ru -2.98 0.00 3.10 held", "Al -4.47 -2.10 3.10 held", "Ru -2.98 2.11 5.21", "Al -4.46 0.00 5.18", "Ru -5.99 -0.04 7.38", "Al -4.48 2.03 7.29", "Ru -2.98 -2.10 1.00 held", "Al -7.44 0.00 1.00 held", "Ru 0.00 0.00 3.10 held", "Al -1.49 -2.10 3.10 held", "Ru -2.98 -2.11 5.21", "Al -1.48 0.01 5.25", "Ru -2.94 0.01 7.38", "Al -4.44 -2.05 7.29", "Ru -5.95 2.10 1.00 held", "Al -4.47 0.00 1.00 held", "Ru -5.95 0.00 3.10 held", "Al -4.47 2.10 3.10 held", "Ru -5.96 2.11 5.22", "Al -7.46 -0.01 5.24", "Ru -3.00 -4.26 7.70", "Al -1.50 -2.13 7.24", "S -1.24 -4.24 9.31", "C -1.25 -5.63 10.53", "C -1.73 -5.05 11.85", "C -1.99 -6.10 12.93", "C -2.70 -5.49 14.14", "C -3.03 -6.51 15.23", "C -3.81 -5.91 16.40", "C -4.12 -6.91 17.50", "C -4.90 -6.31 18.67", "C -5.18 -7.31 19.79", "C -5.94 -6.70 20.97", "C -6.18 -7.69 22.10", "H -1.90 -6.44 10.16", "H -0.21 -6.02 10.58", "H -0.99 -4.31 12.22", "H -2.66 -4.47 11.67", "H -1.05 -6.57 13.24", "H -2.62 -6.91 12.51", "H -3.64 -5.01 13.80", "H -2.09 -4.68 14.57", "H -3.61 -7.34 14.79", "H -2.09 -6.96 15.61", "H -4.75 -5.47 16.02", "H -3.23 -5.06 16.83", "H -4.70 -7.76 17.07", "H -3.18 -7.35 17.88", "H -4.33 -5.45 19.08", "H -5.85 -5.88 18.30", "H -4.23 -7.73 20.15", "H -5.76 -8.16 19.38", "H -5.37 -5.83 21.35", "H -6.90 -6.29 20.61", "H -6.75 -7.24 22.93", "H -6.75 -8.57 21.75", "H -5.23 -8.06 22.51", "S -1.75 0.20 9.37", "C -2.13 -1.17 10.56", "C -3.05 -0.66 11.67", "C -3.35 -1.74 12.71", "C -4.17 -1.22 13.89", "C -4.44 -2.26 14.98", "C -5.22 -1.69 16.17", "C -5.51 -2.70 17.28", "C -6.28 -2.10 18.45", "C -6.58 -3.08 19.59", "C -7.34 -2.44 20.74", "C -7.61 -3.40 21.91", "H -2.61 -1.99 10.00", "H -1.18 -1.55 10.96", "H -2.58 0.21 12.16", "H -3.99 -0.29 11.21", "H -2.41 -2.17 13.08", "H -3.89 -2.57 12.22", "H -5.14 -0.81 13.52", "H -3.64 -0.36 14.35", "H -5.00 -3.11 14.55", "H -3.48 -2.68 15.34", "H -6.18 -1.26 15.81", "H -4.66 -0.84 16.60", "H -6.08 -3.55 16.86", "H -4.56 -3.13 17.65", "H -5.71 -1.24 18.86", "H -7.23 -1.67 18.08", "H -5.63 -3.51 19.96", "H -7.15 -3.94 19.19", "H -6.78 -1.57 21.11", "H -8.30 -2.04 20.36", "H -8.19 -2.91 22.70", "H -8.18 -4.28 21.57", "H -6.67 -3.76 22.35"]}, "run_times": ["rev-vdW-DF2 relaxation of a molecule in VASP, with the learned potential PET-MAD-S choosing the steps, 2 runs (36 atoms): 299 to 651 s each on 32 vCPUs (AMD EPYC).", "single points of a molecule in VASP, in rev-vdW-DF2, optB88-vdW, BEEF-vdW (36 atoms): 422 s on 32 vCPUs (AMD EPYC).", "single points of a molecule in VASP, in r²SCAN+rVV10 (36 atoms): 440 s on 32 vCPUs (AMD EPYC).", "rev-vdW-DF2 relaxation of a molecule in VASP, with the learned potential PET-MAD-S choosing the steps (2 atoms): 160 s on 8 vCPUs (AMD EPYC).", "single points of a molecule in VASP, in rev-vdW-DF2, optB88-vdW, BEEF-vdW (2 atoms): 206 s on 8 vCPUs (AMD EPYC).", "single points of a molecule in VASP, in r²SCAN+rVV10 (2 atoms): 183 s on 8 vCPUs (AMD EPYC).", "search over packings with the learned potential PET-MAD-S and D3, 3 runs (94 to 110 atoms): 430 to 948 s each on 32 vCPUs (AMD EPYC, Intel Xeon).", "rev-vdW-DF2 relaxation in VASP, with the learned potential PET-MAD-S choosing the steps, 10 runs (51 to 110 atoms): 848 to 5,516 s each on 32 vCPUs (AMD EPYC, Intel Xeon).", "rev-vdW-DF2 relaxation in VASP, with the learned potential PET-MAD-S choosing the steps, 8 runs (16 to 40 atoms): 523 to 2,120 s each on 16 vCPUs (AMD EPYC, Intel Xeon).", "single points in VASP, in rev-vdW-DF2, optB88-vdW, BEEF-vdW, 5 runs (51 to 110 atoms): 1,400 to 3,653 s each on 32 vCPUs (AMD EPYC).", "single points in VASP, in r²SCAN+rVV10, 6 runs (16 to 110 atoms): 2,075 to 9,608 s each on 32 vCPUs (AMD EPYC, Intel Xeon).", "single points in VASP, in rev-vdW-DF2, with spin, 3 runs (51 to 110 atoms): 780 to 1,221 s each on 32 vCPUs (AMD EPYC, Intel Xeon).", "single points in VASP, in rev-vdW-DF2, optB88-vdW, BEEF-vdW, 5 runs (16 to 40 atoms): 1,184 to 2,850 s each on 16 vCPUs (AMD EPYC, Intel Xeon).", "search over packings with the learned potential PET-MAD-S and D3 (51 atoms): 144 s on 16 vCPUs (Intel Xeon)."]}